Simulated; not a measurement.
{"series": "Pairs of Nb on a site of Zr with a defect on a site of Zr in monoclinic ZrO2, at the charge -2", "what_changes": "the partner", "about": "These values are gathered from the members' own records, and the series may have further members that aren't given here. A pair of members is compared in the methods that have both. The methods disagree on it if two put it in opposite orders, each by more than any stated margin, and it's otherwise too close to tell if one is within that margin. Signs are counted likewise. A percentage is null where the mean size is within the margin. Agreement between methods doesn't show that they're right.", "quantities": [{"quantity": "the relaxation volume with the Fermi level tied to the valence band's edge, in Å³", "methods_and_checks": ["Plane-wave PAW DFT, from supercells' stresses, with each method on its own lattice. Against measurements, and as a share of their mean size, HSE06 missed the volumes of 12 dopants in Si, Ge, GaAs and diamond by 20% on average, the pressure shifts of 16 levels in Si, Ge, GaAs and InP by 19%, and the traceless dipoles of 6 defects in Si and diamond by 26%, with every clear sign right. Most of those levels' shifts are largely the band's own. No other host was checked, and so no oxide or nitride."], "members": [{"member": "Ca on a site of Zr", "HSE06": 5.0, "DD-r²SCAN": 6.8, "r²SCAN": 6.4}, {"member": "Ga on a site of Zr", "note": "In the search this pair lay above its separated parts at every Fermi level, so it isn't bound, and would last only while they can't move.", "HSE06": -1.5, "DD-r²SCAN": 1.2, "r²SCAN": 0.6}, {"member": "Ge on a site of Zr", "HSE06": 6.6, "DD-r²SCAN": 10.2, "r²SCAN": 9.4}, {"member": "La on a site of Zr", "note": "In the search this pair lay above its separated parts at every Fermi level, so it isn't bound, and would last only while they can't move.", "HSE06": 14.5, "DD-r²SCAN": 16.6, "r²SCAN": 16.0}, {"member": "Mg on a site of Zr", "HSE06": -1.8, "DD-r²SCAN": 0.5, "r²SCAN": 0.0}, {"member": "Sc on a site of Zr", "note": "In the search this pair lay above its separated parts at every Fermi level, so it isn't bound, and would last only while they can't move.", "HSE06": 1.0, "DD-r²SCAN": 3.7, "r²SCAN": 2.9}, {"member": "Sr on a site of Zr", "HSE06": 10.2, "DD-r²SCAN": 11.6, "r²SCAN": 11.5}], "agreement": {"margin": 0.7, "all methods": {"on_each_member's_sign": {"agree": 5, "disagree": 1, "too_close_to_tell": 1}, "on_each_pair's_order": {"agree": 20, "disagree": 0, "too_close_to_tell": 1}}, "DD-r²SCAN against HSE06": {"on_each_member's_sign": {"agree": 5, "disagree": 1, "too_close_to_tell": 1}, "on_each_pair's_order": {"agree": 20, "disagree": 0, "too_close_to_tell": 1}, "mean_difference": 2.37, "mean_absolute_difference_as_percent_of_the_mean_size": 40.9, "mean_absolute_difference_in_changes_between_members_as_percent_of_their_mean_size": 11.6}, "r²SCAN against HSE06": {"on_each_member's_sign": {"agree": 5, "disagree": 0, "too_close_to_tell": 2}, "on_each_pair's_order": {"agree": 20, "disagree": 0, "too_close_to_tell": 1}, "mean_difference": 1.83, "mean_absolute_difference_as_percent_of_the_mean_size": 31.5, "mean_absolute_difference_in_changes_between_members_as_percent_of_their_mean_size": 8.1}}}]}